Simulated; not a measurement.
{"formula": "Nb12RhPt3", "space_group": "Pmmm", "property": "electric field gradients and quadrupole couplings", "method": {"name": "r²SCAN", "program": "dft", "known_error": "In our tests on 74 crystals, 83 quadrupole couplings of various elements lay typically 10% from the measured ones, and within 25% four times in five, though small ones can be far off."}, "notes": ["Spin–orbit coupling is left out, which can move the gradients at and beside Pt. In our tests it moved some heavy elements' by next to nothing, and Bi's in Bi₂Se₃ by over half."], "caution": "Some of these results are doubtful; see the notes after them.", "values": {"sites": null}, "structure": {"cell": {"a": 5.166, "b": 5.164, "c": 10.332}, "sites": [["Nb", "2m", 0, 0.2515, 0], ["Nb", "2n", 0, 0.2498, 0.5], ["Nb", "2s", 0.5, 0, 0.1242], ["Nb", "2s", 0.5, 0, 0.3748], ["Nb", "4x", 0.2508, 0.5, 0.2485], ["Rh", "1f", 0.5, 0.5, 0], ["Pt", "1h", 0.5, 0.5, 0.5], ["Pt", "2q", 0, 0, 0.2504]], "relaxed_in": "r²SCAN", "starting_structure": "a guess, made by putting other elements into another crystal's structure, and relaxing or resizing it with learned potentials"}, "ground_state": {"method": "r²SCAN", "program": "dft", "energy_above_hull_meV_per_atom": 0, "magnetic_order": "none"}, "notes_on_the_results": {"notes": ["The gradients are for atoms at rest. Vzz is the tensor's principal value of largest size, in 10²¹ V/m², and η its asymmetry. A site's number counts its element's sites in the structure's order. None is given as a value, since a gradient at Pt didn't settle.", "The gradient at Pt1 didn't settle, since its Vzz of about −0.25 changes by 0.07 on a coarser mesh of k-points.", "At Pt2, Vzz = −0.087 along b and η = 0.46. A coarser mesh of k-points changes it by 45%.", "By Löwdin's projections, Pt2's d orbitals hold 8.73 electrons, and dxy + dx²−y² − (dxz + dyz)/2 − dz² is 0.00, with z along the axis of Vzz. These counts move charge from anions to cations, so they compare only between sites with like neighbours, and to about 0.03 electron. A positive imbalance makes Vzz more positive, but uneven p orbitals, which aren't counted, often outweigh it.", "Vzz at other sites: Nb1 +9.05, Nb2 +8.25, Nb3 +9.17, Nb4 +8.12, Nb5 +8.62, Rh −0.18.", "At another element's site that isn't called unsure, a coarser mesh of k-points may change the gradient by up to a quarter, or by 0.04 × 10²¹ V/m² where it is small."]}, "run_times": {"this_property": ["r²SCAN single point with electric field gradients, 2 runs (16 atoms, 800 eV cutoff): 32 s (320 k-points) and 56 s (648 k-points) on 16 vCPUs (AMD EPYC).", "r²SCAN single point (16 atoms, 320 k-points): 20 s on 16 vCPUs (AMD EPYC).", "Together these used 29 vCPU-minutes."]}}